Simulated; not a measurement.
{"material": "Fd-3m Si(111) on Pnma SrY₂O₄(001)", "family": "junctions of semiconductors and insulators", "design": {"substrate": "SrY2O4", "film": "Si", "fit": 1}, "method": "One abrupt interface between two stoichiometric slabs in vacuum, at 0 K, with the film strained to the substrate. Indices are on the axes of each space group's standard setting. Each crystal was relaxed beforehand in r²SCAN+rVV10 in VASP. The learned potential PET-MAD ranked its faces and endings, and with D3 chose the arrangement, and but for magnetic metals and some other magnets set the film's thinning and inner displacements and each slab's far face, which DFT holds as they are. r²SCAN+rVV10 in our DFT code (PAW, 480 eV, dipole correction) relaxed up to 6 Å on each side of the interface, and the same atoms of each slab alone, for up to three pairs of endings. The values are those of the pair with the highest work of separation less the cost of its two cuts, which is the potential's less what the bare slabs gain in DFT. A bare slab of diamond, Si, Ge or SiC is then run again, as a single point, from parallel and opposed spins on its atoms that lack a fourth neighbour. If that lowers it by over 0.02 J/m², the joined cell is run from the same start. A cell that spin lowers by over 0.005 J/m², and leaves with a force of over 0.3 eV/Å, is relaxed again with it, and each cell's lowest state counts. That is done for the first pair of endings, and for any other that trails it by less than the first's bare slabs gain plus 0.15 J/m², and their ranking then counts each joined cell's gain too. Band edges are those of the unstrained bulk crystals in HSE06, plus any spin–orbit shift, lined up by the atoms' potentials in each slab's middle, and followed to the interface along any field there. The spin–orbit shifts of SrY₂O₄ are from r²SCAN in VASP.", "check_against_measurements": {"summary": "The valence offsets were compared with published measurements on 103 pairs, whatever face was measured, and the conduction offsets on 40, many of them derived from measured gaps. They were 0.91 and 0.93 eV off (root mean square). Half of the valence offsets were within 0.38 eV, but 19 missed by over 1 eV, and the worst by 3.9 eV. Sorted afterwards, those with a face that is said to be made neutral by a partly filled plane, or with a warning of a field, did no better than predicting no change, and those with a gap of over 6 eV were about 1.2 eV off. The work and the dipole are unchecked. About a fifth of the library was added after this comparison: most of its magnets, ordered alloys and semimetals, every crystal of over 24 atoms, and those with Pr, Nd or a noble gas.", "properties": {"valence offset": {"bar": "missed, with a mean error in a change of 0.92 eV, against a bar of 0.35 and 1.76 for predicting no change", "least_change_taken_as_resolved": "0.95 eV"}, "conduction offset": {"bar": "missed, with a mean error in a change of 0.70 eV, against a bar of 0.35 and 1.42 for predicting no change", "least_change_taken_as_resolved": "0.95 eV"}}}, "known_limit": "Our DFT code often warns that a k-mesh, which is shifted off Γ, lacks the crystal's symmetry. For 107 bulk crystals with that warning, the HSE06 gaps were within 0.1 eV of VASP's. Its effect on the slabs is untested.", "warnings": ["Only those faces of SrY₂O₄ that have small cells were tried, so it may have one of lower energy.", "Nothing tests how far the two crystals would react in time, or whether this interface could be grown. Other faces, endings or oxygen contents can give very different values."], "caution": "Some of these results are doubtful; see the notes after them.", "substrate": {"formula": "SrY2O4", "space_group": "Pnma", "lattice_lengths_A": [10.03, 3.404, 11.889], "face": "(001)", "cells_in_the_ending": 1, "outer_planes_before_relaxing": "O, O at 0.5 Å, Sr at 0.8 Å, Y₂ at 1.3 Å", "on_the_relaxed_bare_face": "each element's outermost atom lies at a depth of 0.0 Å for O, 0.8 Å for Sr and 0.9 Å for Y", "hse06_gap_eV": 5.3, "r2scan_rvv10_gap_without_spin_orbit_coupling_eV": 4.25, "spin_orbit_coupling_included": true, "bare_ionisation_energy_eV": 6.36, "bare_electron_affinity_eV": 1.06}, "film": {"formula": "Si", "space_group": "Fd-3m", "lattice_lengths_A": [5.431, 5.431, 5.431], "face": "(111)", "cells_in_the_ending": 1, "outer_planes_before_relaxing": "Si, Si at 0.8 Å", "note": "The lattice lengths are the unstrained crystal's, and the bare levels the strained film's.", "hse06_gap_eV": 1.12, "r2scan_rvv10_gap_without_spin_orbit_coupling_eV": 0.72, "spin_orbit_coupling_included": false, "bare_ionisation_energy_eV": 5.32, "bare_electron_affinity_eV": 4.2}, "fit": "5 cells of Si(111) on 2 of SrY₂O₄(001), with [1-21] along [010], in 68.3 Å² and 197 atoms; the film is strained by +4.5% and +2.4% in the plane and −1.3% along its normal", "values": {"valence_offset_eV": 2.56, "conduction_offset_eV": -1.63, "work_of_separation_J_per_m2": 1.64, "shortest_distance_across_A": 1.68, "interface_dipole_eV": 1.51, "alignment": "straddling (type I), with the lower conduction edge in Si and the higher valence edge in Si"}, "standard_errors": {}, "definitions": {"valence_offset_eV": "The film's valence edge less the substrate's.", "conduction_offset_eV": "The film's conduction edge less the substrate's.", "work_of_separation_J_per_m2": "The energy to part the interface into two relaxed slabs, with the film still strained.", "shortest_distance_across_A": "The shortest distance between an atom of the substrate and one of the film.", "interface_dipole_eV": "How far joining raises the film's levels against the substrate's, from where a common vacuum level puts them."}, "search": ["the learned potential PET-MAD, with D3's dispersion, relaxed 32 placings, and has a work of separation of 1.79 J/m² for this one", "SrY₂O₄ ends, before relaxing and in one cell of its face, in O, O at 0.5 Å, Sr at 0.8 Å, Y₂ at 1.3 Å", "Si ends, before relaxing and in one cell of its face, in Si, Si at 0.8 Å", "the far face of Si, away from the interface, is capped with hydrogen, which the count of atoms includes"], "other_endings": [], "bonding": "shortest distance across 1.68 Å (Si–O, the film's atom first); contacts within 1.17 times their covalent radii and 0.7 Å of both atoms' shortest: Si–O 2.9 per nm² at 1.68–1.71 Å, Si–Sr 4.4 per nm² at 3.05–3.50 Å, Si–Y 2.9 per nm² at 3.12–3.17 Å", "structure": {"cell_A": [[-6.808, 0.0, 0.0], [-3.404, -10.03, 0.0], [0.0, 0.0, 61.44]], "symbols": "O O Sr Y Y O O O O Y Y Sr O O O O Sr Y Y O O O O Y Y Sr O O O O Sr Y Y O O O O Y Y Sr O O O O Sr Y Y O O O O Y Y Sr O O O O Sr Y Y O O O O Y Y Sr O O O O Sr Y Y O O O O Y Y Sr O O O O Sr Y Y O O O O Y Y Sr O O O O Sr Y Y O O O O Y Y Sr O O Si Si Si Si Si Si Si Si Si Si Si Si Si Si Si Si H Si Si Si Si Si Si Si Si Si Si Si Si Si Si Si Si H Si Si Si Si Si Si Si Si Si Si Si Si Si Si Si Si H Si Si Si Si Si Si Si Si Si Si Si Si Si Si Si Si H Si Si Si Si Si Si Si Si Si Si Si Si Si Si Si Si H", "substrate_atoms": 112, "positions_from_the_learned_potential_A": [[-2.55, -0.32, 6.52], [-4.25, -7.22, 7.1], [-5.96, -2.51, 7.27], [-5.96, -6.04, 7.65], [-4.25, -9.41, 7.44], [-4.26, -4.36, 7.75], [-4.26, -1.49, 8.77], [-5.96, -8.84, 9.14], [-5.96, -5.77, 9.8], [-5.96, -0.79, 10.21], [-4.26, -4.23, 10.2], [-4.26, -7.63, 10.59], [-5.96, -2.95, 11.0], [-4.25, -0.15, 11.44], [-4.25, -5.16, 12.24], [-5.96, -7.91, 12.73], [-4.25, -2.53, 13.03], [-4.25, -9.25, 13.48], [-5.96, -5.79, 13.5], [-5.96, -0.75, 13.89], [-5.96, -3.75, 14.58], [-4.25, -6.28, 15.05], [-4.25, -9.28, 15.74], [-4.25, -4.24, 16.13], [-5.96, -0.78, 16.14], [-5.96, -7.5, 16.6], [-4.25, -2.12, 16.9], [-5.96, -4.87, 17.39], [-5.96, -9.88, 18.18], [-4.25, -7.14, 18.67], [-5.96, -2.48, 18.97], [-5.96, -5.79, 19.43], [-4.25, -9.26, 19.44], [-4.25, -4.26, 19.84], [-4.25, -1.27, 20.52], [-5.96, -8.76, 20.99], [-5.96, -5.77, 21.68], [-5.96, -0.77, 22.07], [-4.25, -4.24, 22.09], [-4.25, -7.55, 22.54], [-5.96, -2.89, 22.85], [-4.25, -0.15, 23.33], [-4.27, -5.19, 24.11], [-5.96, -7.93, 24.6], [-4.26, -2.52, 25.05], [-4.26, -9.28, 25.35], [-5.96, -5.82, 25.35], [-5.96, -0.75, 25.72], [-5.96, -3.9, 26.49], [-4.27, -6.28, 26.95], [-4.24, -9.23, 27.64], [-4.26, -4.22, 27.98], [-5.96, -0.84, 27.98], [-5.97, -7.55, 28.43], [-4.24, -2.11, 27.83], [-5.96, -5.23, 29.37], [-5.96, -0.32, 6.52], [-7.66, -7.22, 7.1], [-2.55, -2.51, 7.27], [-2.55, -6.04, 7.65], [-7.66, -9.41, 7.44], [-7.66, -4.36, 7.75], [-0.85, -1.49, 8.77], [-9.36, -8.84, 9.14], [-2.55, -5.77, 9.8], [-2.55, -0.79, 10.21], [-7.66, -4.23, 10.2], [-7.66, -7.63, 10.59], [-2.55, -2.95, 11.0], [-0.85, -0.15, 11.44], [-7.66, -5.16, 12.24], [-9.36, -7.91, 12.73], [-7.66, -2.53, 13.03], [-7.66, -9.25, 13.48], [-2.55, -5.79, 13.5], [-2.55, -0.75, 13.89], [-2.55, -3.75, 14.58], [-7.66, -6.28, 15.05], [-7.66, -9.28, 15.74], [-7.66, -4.24, 16.13], [-2.55, -0.78, 16.14], [-2.55, -7.5, 16.6], [-0.85, -2.12, 16.9], [-2.55, -4.87, 17.39], [-9.36, -9.88, 18.18], [-7.66, -7.14, 18.67], [-2.55, -2.48, 18.97], [-2.55, -5.79, 19.43], [-7.66, -9.26, 19.44], [-7.66, -4.26, 19.84], [-0.85, -1.27, 20.52], [-9.36, -8.76, 20.99], [-2.55, -5.77, 21.68], [-2.55, -0.77, 22.07], [-7.66, -4.24, 22.09], [-7.66, -7.55, 22.54], [-2.55, -2.89, 22.85], [-0.85, -0.15, 23.33], [-7.65, -5.19, 24.11], [-9.36, -7.93, 24.63], [-7.66, -2.53, 25.02], [-7.66, -9.28, 25.35], [-2.55, -5.79, 25.29], [-2.55, -0.73, 25.74], [-2.54, -3.95, 26.49], [-7.65, -6.29, 26.94], [-7.68, -9.24, 27.64], [-7.65, -4.24, 27.97], [-2.55, -0.81, 27.99], [-2.56, -7.54, 28.13], [-0.86, -2.11, 27.93], [-2.55, -4.2, 29.46], [-7.1, -3.64, 53.43], [-8.22, -5.64, 52.72], [-8.21, -5.65, 50.37], [-2.53, -3.64, 49.63], [-2.52, -3.64, 47.28], [-7.04, -3.64, 46.54], [-7.05, -3.64, 44.18], [-8.18, -5.64, 43.45], [-8.19, -5.64, 41.09], [-2.51, -3.64, 40.35], [-2.52, -3.64, 38.0], [-7.04, -3.64, 37.26], [-7.03, -3.62, 34.91], [-8.13, -5.64, 34.24], [-8.14, -5.68, 31.92], [-2.49, -3.76, 31.08], [-7.1, -3.64, 54.92], [-3.69, -5.64, 53.43], [-4.81, -7.65, 52.72], [-4.81, -7.65, 50.37], [-5.93, -5.65, 49.63], [-5.92, -5.64, 47.28], [-3.64, -5.64, 46.54], [-3.65, -5.64, 44.18], [-4.78, -7.65, 43.45], [-4.78, -7.65, 41.09], [-5.91, -5.64, 40.35], [-5.92, -5.64, 38.0], [-3.64, -5.64, 37.26], [-3.63, -5.65, 34.9], [-4.77, -7.63, 34.1], [-4.74, -7.63, 31.72], [-5.89, -5.49, 31.05], [-3.7, -5.64, 54.92], [-3.69, -9.65, 53.43], [-1.41, -1.63, 52.72], [-1.41, -1.63, 50.37], [-5.93, -9.66, 49.63], [-5.92, -9.66, 47.28], [-3.64, -9.66, 46.54], [-3.65, -9.66, 44.18], [-1.37, -1.63, 43.45], [-1.38, -1.63, 41.09], [-5.91, -9.66, 40.35], [-5.92, -9.66, 38.0], [-3.64, -9.66, 37.26], [-3.64, -9.65, 34.87], [-1.36, -1.64, 34.1], [-1.33, -1.64, 31.71], [-5.9, -9.67, 30.94], [-3.7, -9.65, 54.92], [-7.1, -7.65, 53.43], [-8.22, -9.65, 52.72], [-8.21, -9.66, 50.37], [-9.34, -7.65, 49.63], [-9.32, -7.65, 47.28], [-7.04, -7.65, 46.54], [-7.05, -7.65, 44.18], [-8.18, -9.66, 43.45], [-8.19, -9.66, 41.09], [-9.31, -7.65, 40.35], [-9.32, -7.65, 38.0], [-7.04, -7.65, 37.26], [-7.03, -7.66, 34.91], [-8.16, -9.66, 34.17], [-8.12, -9.66, 31.83], [-9.22, -7.66, 31.15], [-7.1, -7.65, 54.92], [-3.69, -1.63, 53.43], [-4.81, -3.64, 52.72], [-4.81, -3.64, 50.37], [-5.93, -1.63, 49.63], [-5.92, -1.63, 47.28], [-3.64, -1.63, 46.54], [-3.65, -1.63, 44.18], [-4.78, -3.64, 43.45], [-4.78, -3.64, 41.09], [-5.91, -1.63, 40.35], [-5.92, -1.63, 38.0], [-3.64, -1.63, 37.26], [-3.62, -1.63, 34.91], [-4.74, -3.63, 34.19], [-4.76, -3.53, 31.85], [-5.85, -1.57, 30.99], [-3.7, -1.63, 54.92]], "relaxed_positions_A": [[-2.55, -0.32, 6.52], [-4.25, -7.22, 7.1], [-5.96, -2.51, 7.27], [-5.96, -6.04, 7.65], [-4.25, -9.41, 7.44], [-4.26, -4.36, 7.75], [-4.26, -1.49, 8.77], [-5.96, -8.84, 9.14], [-5.96, -5.77, 9.8], [-5.96, -0.79, 10.21], [-4.26, -4.23, 10.2], [-4.26, -7.63, 10.59], [-5.96, -2.95, 11.0], [-4.25, -0.15, 11.44], [-4.25, -5.16, 12.24], [-5.96, -7.91, 12.73], [-4.25, -2.53, 13.03], [-4.25, -9.25, 13.48], [-5.96, -5.79, 13.5], [-5.96, -0.75, 13.89], [-5.96, -3.75, 14.58], [-4.25, -6.28, 15.05], [-4.25, -9.28, 15.74], [-4.25, -4.24, 16.13], [-5.96, -0.78, 16.14], [-5.96, -7.5, 16.6], [-4.25, -2.12, 16.9], [-5.96, -4.87, 17.39], [-5.96, -9.88, 18.18], [-4.25, -7.14, 18.67], [-5.96, -2.48, 18.97], [-5.96, -5.79, 19.43], [-4.25, -9.26, 19.44], [-4.25, -4.26, 19.84], [-4.25, -1.27, 20.52], [-5.96, -8.76, 20.99], [-5.96, -5.77, 21.68], [-5.96, -0.77, 22.07], [-4.25, -4.24, 22.09], [-4.25, -7.55, 22.54], [-5.96, -2.89, 22.85], [-4.25, -0.15, 23.33], [-4.26, -5.2, 24.11], [-5.96, -7.93, 24.6], [-4.25, -2.53, 25.04], [-4.26, -9.28, 25.35], [-5.96, -5.83, 25.36], [-5.96, -0.74, 25.73], [-5.96, -3.9, 26.47], [-4.26, -6.27, 26.95], [-4.23, -9.23, 27.64], [-4.26, -4.22, 27.98], [-5.95, -0.83, 27.98], [-5.97, -7.55, 28.43], [-4.25, -2.1, 27.86], [-5.96, -5.22, 29.36], [-5.96, -0.32, 6.52], [-7.66, -7.22, 7.1], [-2.55, -2.51, 7.27], [-2.55, -6.04, 7.65], [-7.66, -9.41, 7.44], [-7.66, -4.36, 7.75], [-0.85, -1.49, 8.77], [-9.36, -8.84, 9.14], [-2.55, -5.77, 9.8], [-2.55, -0.79, 10.21], [-7.66, -4.23, 10.2], [-7.66, -7.63, 10.59], [-2.55, -2.95, 11.0], [-0.85, -0.15, 11.44], [-7.66, -5.16, 12.24], [-9.36, -7.91, 12.73], [-7.66, -2.53, 13.03], [-7.66, -9.25, 13.48], [-2.55, -5.79, 13.5], [-2.55, -0.75, 13.89], [-2.55, -3.75, 14.58], [-7.66, -6.28, 15.05], [-7.66, -9.28, 15.74], [-7.66, -4.24, 16.13], [-2.55, -0.78, 16.14], [-2.55, -7.5, 16.6], [-0.85, -2.12, 16.9], [-2.55, -4.87, 17.39], [-9.36, -9.88, 18.18], [-7.66, -7.14, 18.67], [-2.55, -2.48, 18.97], [-2.55, -5.79, 19.43], [-7.66, -9.26, 19.44], [-7.66, -4.26, 19.84], [-0.85, -1.27, 20.52], [-9.36, -8.76, 20.99], [-2.55, -5.77, 21.68], [-2.55, -0.77, 22.07], [-7.66, -4.24, 22.09], [-7.66, -7.55, 22.54], [-2.55, -2.89, 22.85], [-0.85, -0.15, 23.33], [-7.65, -5.2, 24.11], [-9.36, -7.93, 24.63], [-7.65, -2.53, 25.02], [-7.65, -9.28, 25.35], [-2.55, -5.8, 25.31], [-2.55, -0.73, 25.75], [-2.55, -3.93, 26.48], [-7.66, -6.28, 26.94], [-7.68, -9.23, 27.63], [-7.65, -4.23, 27.97], [-2.55, -0.81, 27.98], [-2.56, -7.54, 28.17], [-0.85, -2.11, 27.92], [-2.55, -4.21, 29.45], [-7.09, -3.62, 53.42], [-8.21, -5.63, 52.71], [-8.21, -5.63, 50.36], [-2.52, -3.63, 49.62], [-2.51, -3.63, 47.27], [-7.04, -3.63, 46.53], [-7.05, -3.63, 44.17], [-8.18, -5.63, 43.43], [-8.18, -5.63, 41.08], [-2.5, -3.63, 40.34], [-2.51, -3.63, 37.99], [-7.04, -3.63, 37.25], [-7.03, -3.61, 34.9], [-8.14, -5.63, 34.24], [-8.14, -5.66, 31.91], [-2.5, -3.76, 31.07], [-7.1, -3.62, 54.91], [-3.69, -5.63, 53.42], [-4.81, -7.64, 52.71], [-4.81, -7.64, 50.36], [-5.93, -5.63, 49.62], [-5.92, -5.63, 47.27], [-3.64, -5.63, 46.53], [-3.65, -5.63, 44.17], [-4.77, -7.64, 43.43], [-4.78, -7.64, 41.08], [-5.91, -5.63, 40.34], [-5.92, -5.63, 37.99], [-3.64, -5.63, 37.25], [-3.63, -5.64, 34.89], [-4.78, -7.62, 34.1], [-4.77, -7.63, 31.71], [-5.9, -5.48, 31.04], [-3.7, -5.63, 54.91], [-3.69, -9.64, 53.42], [-1.41, -1.62, 52.71], [-1.4, -1.62, 50.36], [-5.93, -9.64, 49.62], [-5.92, -9.64, 47.27], [-3.64, -9.64, 46.53], [-3.65, -9.64, 44.17], [-1.37, -1.62, 43.43], [-1.38, -1.62, 41.08], [-5.91, -9.64, 40.34], [-5.92, -9.64, 37.99], [-3.64, -9.64, 37.25], [-3.66, -9.65, 34.85], [-1.37, -1.64, 34.09], [-1.34, -1.64, 31.7], [-5.89, -9.68, 30.94], [-3.7, -9.64, 54.91], [-7.09, -7.64, 53.42], [-8.21, -9.64, 52.71], [-8.21, -9.65, 50.36], [-9.33, -7.64, 49.62], [-9.32, -7.64, 47.27], [-7.04, -7.64, 46.53], [-7.05, -7.64, 44.17], [-8.18, -9.64, 43.43], [-8.18, -9.64, 41.08], [-9.31, -7.64, 40.34], [-9.32, -7.64, 37.99], [-7.04, -7.64, 37.25], [-7.04, -7.65, 34.89], [-8.17, -9.65, 34.16], [-8.13, -9.67, 31.78], [-9.23, -7.65, 31.21], [-7.1, -7.64, 54.91], [-3.69, -1.62, 53.42], [-4.81, -3.62, 52.71], [-4.81, -3.63, 50.36], [-5.93, -1.62, 49.62], [-5.92, -1.62, 47.27], [-3.64, -1.62, 46.53], [-3.65, -1.62, 44.17], [-4.77, -3.63, 43.43], [-4.78, -3.63, 41.08], [-5.91, -1.62, 40.34], [-5.92, -1.62, 37.99], [-3.64, -1.62, 37.25], [-3.63, -1.62, 34.89], [-4.75, -3.62, 34.19], [-4.75, -3.54, 31.85], [-5.87, -1.59, 31.0], [-3.7, -1.62, 54.91]], "largest_force_eV_per_A": 0.102}, "spins_of_the_dangling_bonds": ["from a start with opposed spins, and in our DFT code's spheres, the 5 atoms with dangling bonds on Si's joining face keep 0.24 to 0.25 µB, of both signs, when it's bare, and 0.00 to 0.07 µB in the joined cell", "spin on the dangling bonds of its joining face lowers Si's bare slab by 0.18 J/m², once it's relaxed again", "starting the dangling bonds with spin lowers the joined cell by next to nothing"], "notes_on_the_results": {"warnings": ["Alone, the slab of Si isn't fully reconstructed, and only its spins keep states out of the depths of its gap. Its bare levels, the dipole and the work may therefore be far from a real surface's, and so may the line-up where the crystals hardly bond.", "The joined cell has next to no gap in r²SCAN, so the offsets depend on how the states there are filled.", "The dangling bonds' spins were started only in the collinear ways that the method names, on structures that were found without them. r²SCAN often favours magnetism too much, and the real face may have none."]}, "run_times": ["structure search with the learned potential PET-MAD and D3 (197 atoms): 312 s on 16 vCPUs (AMD EPYC).", "r²SCAN+rVV10 potentials and edges of a bulk crystal in our DFT code, 2 runs (2 to 28 atoms): 5 to 9 s each on 16 vCPUs (AMD EPYC, Intel Xeon).", "HSE06 band edges of a bulk crystal in our DFT code (28 atoms): 7 s on 60 vCPUs (AMD EPYC).", "HSE06 band edges of a bulk crystal in our DFT code (2 atoms): 6 s on 16 vCPUs (Intel Xeon).", "r²SCAN+rVV10 relaxation of a slab in our DFT code, 3 runs (85 to 197 atoms): 55 to 733 s each on 16 vCPUs (AMD EPYC).", "r²SCAN+rVV10 single point of a slab in our DFT code, 3 runs (85 to 197 atoms): 25 to 220 s each on 16 vCPUs (AMD EPYC, Intel Xeon).", "r²SCAN+rVV10 single point of a slab, from further starts of its spins, in our DFT code, 4 runs (85 to 197 atoms): 41 to 937 s each on 16 vCPUs (AMD EPYC, Intel Xeon).", "r²SCAN+rVV10 relaxation of a slab, from further starts of its spins, in our DFT code (85 atoms): 153 s on 16 vCPUs (AMD EPYC).", "HSE06 band edges of SrY₂O₄, at listed points and over the zone, in our DFT code (28 atoms): 31 s on 16 vCPUs (AMD EPYC).", "HSE06 band edges of Si, at listed points and over the zone, in our DFT code (2 atoms): 7 s on 16 vCPUs (AMD EPYC)."]}